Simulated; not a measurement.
{"subject": "Diffusion of the Ti vacancy along the coherent interface of C54 TiSi2(001) with O-terminated α-quartz SiO2(0001)", "series": ["Vacancies, alone or with a guest, diffusing along the coherent interface of C54 TiSi2(001) with O-terminated α-quartz SiO2(0001), in which the moving element changes", "Diffusion of the Ti vacancy along interfaces of TiSi2 (C54), in which the liner or cap changes"], "method": "Plane-wave PAW r²SCAN, at a cutoff of 540 eV, with no spin–orbit coupling, zero-point energy, tunnelling or entropy. The periodic cell has 108 sites and one defect, 8.2 Å from its images. Its size is fixed, as are the atoms at its second interface, 12.8 Å away through the TiSi2 and 11.5 Å on the other side. The perfect crystal's cell has 96 sites, and meshes that are about as dense. A learned potential proposed the defect's forms and the hops between them, some of several atoms at once, from 4.5 Å into the TiSi2, where heights are negative, to 1.0 Å beyond the interface. Any Si site of the SiO2 in that zone counted as the wire's do. An optimiser of ours then relaxed on r²SCAN's forces the forms that might be lowest, and the forms and saddles of the lowest routes, aiming at 0.03 eV/Å, on 6 k-points and with a Gaussian smearing of 0.25 eV. Those runs had no spin. For some lesser hop it found only a path that stays under the route's top, and no saddle. Hops in which atoms pass from site to site in a ring round the cell, or that take an antisite about half its width from the rest of the defect, were left out. Each relaxed hop was traced from end to end, in steps that move no atom by more than about 1 Å, so a short one may have no points but its ends and its top. No frequencies were calculated. Each energy is a single point on 41 k-points, with a search for lower electronic states, extrapolated from a smearing of 0.15 eV. There the program solves a few k-points and interpolates to the rest, and the search's trials take a coarser mesh. The other methods are such single points on r²SCAN's deciding structures, on 41 k-points, scaled to their own volume of TiSi2: PBEsol (510 eV, lengths × 0.996) and RPBE (510 eV, lengths × 1.0114). Lengths, charges and moments are r²SCAN's. A route is a chain of hops that carries the defect on without end, at least partly along the named direction, and its migration barrier is its highest point over that defect's lowest form. Either element could hop into the vacancy, making antisites near it (up to three in the search's starts), so the defect is any such group that lacks one Ti atom, and it travels whole. Routes that need a second vacancy are left out. The clean interface has the crystal's composition, and a strongly bound defect may mean that a real one doesn't. Each migration barrier counts from the lowest state in its own cell, so where the interface binds the mover it can have a higher one than the crystal and still carry more.", "known_errors": "In random cases without a gap, a second search, twice as hard and on another potential, changed the easiest direction's value by 0.03 eV on average (2% of the mean value), and by over 0.1 eV in 4 of 32, and the other direction's by 0.02 eV on average (1% of the mean value), and by over 0.1 eV in 3 of 32. In tests, mostly of metals' grain boundaries, a new search in a cell of about twice the area changed the easiest direction's value by 0.15 eV on average (8% of the mean value), and by over 0.1 eV in 7 of 12, and the other direction's by 0.13 eV on average (6% of the mean value), and by over 0.1 eV in 3 of 11. One ordered boundary or interface at 0 K isn't a real one, which is more disordered and has many routes. ", "lab_check": "This sort missed its lab check, of activation energies along wires' interfaces. Differences between liners or caps were off by 0.39 eV, or 128% of their measured size. Real liners and caps are often amorphous, and ours are crystals.", "clean_interface": {"method": "r²SCAN", "surface_cells_of_wire_and_partner": [1, 1], "angle_between_their_shortest_lattice_vectors_deg": 0.1, "wire_strain_percent": 0, "partner_principal_strains_percent": [-2.9, -3.4], "wire_thickness_A": 12.8, "partner_thickness_A": 11.4, "wire_atoms_in_a_full_layer": 9, "wire_atoms_added_at_the_interface": -6, "wires_outer_layers": [{"atoms": 3, "spacing_from_the_partners_first_layer_A": 0.36}, {"atoms": 9, "spacing_from_the_partners_first_layer_A": 2.23}], "pairs_across_the_interface": {"Si-O": {"shortest_A": 1.65, "within_2.12_A": {"pairs_per_nm2": 6.8, "mean_A": 1.7}}, "Si-Si": {"shortest_A": 2.88}, "Ti-O": {"shortest_A": 1.94, "within_2.71_A": {"pairs_per_nm2": 11.9, "mean_A": 2.22}}, "Ti-Si": {"shortest_A": 2.91, "within_3.25_A": {"pairs_per_nm2": 3.4, "mean_A": 3.07}}}, "work_of_parting_one_layer_within_the_wire_J_m2": 3.26, "found_by": "learned potentials' searches over translations and the number of the wire's formula units, with the lowest forms relaxed in r²SCAN. The orientation and termination were chosen, and the interface was kept sharp."}, "in_the_perfect_crystal": [{"defect": "the Ti vacancy", "searched": {"PET-MAD": {"starts": 228, "forms": 192, "paths": 189}, "r²SCAN": {"forms": 6, "paths": 1, "further_tops_looked_at": 2}}, "forms": [{"form": "A", "emptiest_Ti_site_before_it_was_emptied": {"neighbours_A": {"Si": [2.55, 2.55, 2.55, 2.55, 2.74, 2.74, 2.74, 2.74, 2.78, 2.78], "Ti": [3.19, 3.19, 3.19, 3.19]}, "next_atom_beyond_those_A": 4.18, "Voronoi_volume_A3": 14.0}, "nearest_atom_to_that_site_now_A": 2.42, "over_the_lowest_form_eV": {"r²SCAN": 0.0}}, {"form": "B", "antisites": ["Si on Ti, 2.5 Å from the empty site"], "element_of_the_empty_site": "Si", "emptiest_Si_site_before_it_was_emptied": {"neighbours_A": {"Si": [2.52, 2.52, 2.67, 2.79, 2.79, 3.19, 3.19, 3.19, 3.19], "Ti": [2.55, 2.55, 2.74, 2.74, 2.78]}, "next_atom_beyond_those_A": 4.18, "Voronoi_volume_A3": 13.9}, "nearest_atom_to_that_site_now_A": 2.52, "over_the_lowest_form_eV": {"r²SCAN": 1.98}}, {"form": "C", "antisites": ["Si on Ti, 2.7 Å from the empty site"], "element_of_the_empty_site": "Si", "emptiest_Si_site_before_it_was_emptied": {"neighbours_A": {"Si": [2.52, 2.52, 2.67, 2.79, 2.79, 3.19, 3.19, 3.19, 3.19], "Ti": [2.55, 2.55, 2.74, 2.74, 2.78]}, "next_atom_beyond_those_A": 4.18, "Voronoi_volume_A3": 13.9}, "nearest_atom_to_that_site_now_A": 2.48, "over_the_lowest_form_eV": {"r²SCAN": 2.3}}, {"form": "D", "antisites": ["Si on Ti, 2.8 Å from the empty site"], "element_of_the_empty_site": "Si", "emptiest_Si_site_before_it_was_emptied": {"neighbours_A": {"Si": [2.52, 2.52, 2.67, 2.79, 2.79, 3.19, 3.19, 3.19, 3.19], "Ti": [2.55, 2.55, 2.74, 2.74, 2.78]}, "next_atom_beyond_those_A": 4.18, "Voronoi_volume_A3": 13.9}, "nearest_atom_to_that_site_now_A": 2.48, "over_the_lowest_form_eV": {"r²SCAN": 2.45}}, {"form": "E", "antisites": ["Si on Ti, 2.5 Å from the empty site"], "atoms_between_sites": ["Si"], "element_of_the_empty_site": "Si", "emptiest_Si_site_before_it_was_emptied": {"neighbours_A": {"Si": [2.52, 2.52, 2.67, 2.79, 2.79, 3.19, 3.19, 3.19, 3.19], "Ti": [2.55, 2.55, 2.74, 2.74, 2.78]}, "next_atom_beyond_those_A": 4.18, "Voronoi_volume_A3": 13.9}, "nearest_atom_to_that_site_now_A": 1.44, "host_atoms_well_off_their_sites": 1, "over_the_lowest_form_eV": {"r²SCAN": 2.48}}, {"form": "F", "antisites": ["Si on Ti, 4.2 Å from the empty site"], "element_of_the_empty_site": "Si", "emptiest_Si_site_before_it_was_emptied": {"neighbours_A": {"Si": [2.52, 2.52, 2.67, 2.79, 2.79, 3.19, 3.19, 3.19, 3.19], "Ti": [2.55, 2.55, 2.74, 2.74, 2.78]}, "next_atom_beyond_those_A": 4.18, "Voronoi_volume_A3": 13.9}, "nearest_atom_to_that_site_now_A": 2.41, "over_the_lowest_form_eV": {"r²SCAN": 2.76}}], "main_hops": [{"hop": 1, "between_forms": ["A", "A"], "atoms_that_move_A": [["Ti", 3.28]], "Ti_at_the_top": {"neighbours_A": {"Si": [2.4, 2.4, 2.46, 2.46]}, "next_atom_beyond_those_A": 3.06, "Voronoi_volume_A3": 18.0, "Bader_charge_e": 1.21}, "top_over_its_two_ends_eV": {"r²SCAN": [3.84, 3.84]}, "top_over_the_lowest_form_eV": {"r²SCAN": 3.84}}], "lowest_route_in_any_direction": {"hops_in_a_repeat": 2, "repeat_A": 5.92, "highest_hop": 1, "migration_barrier_eV": {"r²SCAN": 3.84, "PBEsol": 3.84, "RPBE": 3.57}}}], "at_the_interface": [{"defect": "the Ti vacancy", "searched": {"PET-MAD": {"starts": 789, "forms": 356, "paths": 472}, "r²SCAN": {"forms": 38, "paths": 12, "further_tops_looked_at": 38}}, "forms": [{"form": "A", "emptiest_Ti_site_before_it_was_emptied": {"height_A": -1.35, "neighbours_A": {"O": [2.34], "Si": [2.53, 2.56, 2.7, 2.73, 2.75, 2.78, 2.79, 2.87, 2.92]}, "next_atom_beyond_those_A": 3.06, "Voronoi_volume_A3": 14.7}, "nearest_atom_to_that_site_now_A": 2.26, "over_the_lowest_form_eV": {"r²SCAN": 0.0}}, {"form": "B", "emptiest_Ti_site_before_it_was_emptied": {"height_A": 0.62, "neighbours_A": {"O": [1.94, 2.01]}, "next_atom_beyond_those_A": 2.4, "Voronoi_volume_A3": 11.9}, "nearest_atom_to_that_site_now_A": 1.77, "over_the_lowest_form_eV": {"r²SCAN": 0.2}}, {"form": "C", "antisites": ["Ti on Si, 4.4 Å from the empty site"], "atoms_between_sites": ["Si"], "element_of_the_empty_site": "Ti", "emptiest_Ti_site_before_it_was_emptied": {"height_A": -1.21, "neighbours_A": {"O": [2.04]}, "next_atom_beyond_those_A": 2.61, "Voronoi_volume_A3": 14.4}, "nearest_atom_to_that_site_now_A": 2.16, "host_atoms_well_off_their_sites": 1, "over_the_lowest_form_eV": {"r²SCAN": 0.28}}, {"form": "D", "antisites": ["Si on Ti, 2.7 Å from the empty site"], "atoms_between_sites": ["Si", "Ti"], "element_of_the_empty_site": "Si", "emptiest_Si_site_before_it_was_emptied": {"height_A": -1.48, "neighbours_A": {"Ti": [2.4, 2.47, 2.68, 2.72, 2.75], "Si": [2.45, 2.62, 2.79, 2.8]}, "next_atom_beyond_those_A": 3.09, "Voronoi_volume_A3": 14.4}, "nearest_atom_to_that_site_now_A": 1.43, "host_atoms_well_off_their_sites": 2, "over_the_lowest_form_eV": {"r²SCAN": 0.29}}, {"form": "E", "emptiest_Ti_site_before_it_was_emptied": {"height_A": -1.26, "neighbours_A": {"O": [2.18], "Si": [2.6, 2.61, 2.65, 2.65, 2.67, 2.69, 2.72, 2.76, 2.76]}, "next_atom_beyond_those_A": 3.25, "Voronoi_volume_A3": 14.0}, "nearest_atom_to_that_site_now_A": 2.15, "host_atoms_well_off_their_sites": 4, "over_the_lowest_form_eV": {"r²SCAN": 0.31}}, {"form": "F", "emptiest_Ti_site_before_it_was_emptied": {"height_A": -1.26, "neighbours_A": {"O": [2.18], "Si": [2.6, 2.61, 2.65, 2.65, 2.67, 2.69, 2.72, 2.76, 2.76]}, "next_atom_beyond_those_A": 3.25, "Voronoi_volume_A3": 14.0}, "nearest_atom_to_that_site_now_A": 2.21, "over_the_lowest_form_eV": {"r²SCAN": 0.32}}, {"form": "G", "emptiest_Ti_site_before_it_was_emptied": {"height_A": -1.35, "neighbours_A": {"O": [2.34], "Si": [2.53, 2.56, 2.7, 2.73, 2.75, 2.78, 2.79, 2.87, 2.92]}, "next_atom_beyond_those_A": 3.06, "Voronoi_volume_A3": 14.7}, "nearest_atom_to_that_site_now_A": 2.15, "host_atoms_well_off_their_sites": 1, "over_the_lowest_form_eV": {"r²SCAN": 0.37}}, {"form": "H", "antisites": ["Ti on Si, 2.7 Å from the empty site"], "atoms_between_sites": ["Si"], "element_of_the_empty_site": "Ti", "emptiest_Ti_site_before_it_was_emptied": {"height_A": -1.26, "neighbours_A": {"O": [2.18], "Si": [2.6, 2.61, 2.65, 2.65, 2.67, 2.69, 2.72, 2.76, 2.76]}, "next_atom_beyond_those_A": 3.25, "Voronoi_volume_A3": 14.0}, "nearest_atom_to_that_site_now_A": 2.25, "host_atoms_well_off_their_sites": 1, "over_the_lowest_form_eV": {"r²SCAN": 0.47}}, {"form": "I", "antisites": ["Si on Ti, 2.6 Å from the empty site"], "element_of_the_empty_site": "Si", "emptiest_Si_site_before_it_was_emptied": {"height_A": -1.45, "neighbours_A": {"Si": [2.41, 2.55, 2.62, 2.99, 3.07, 3.16], "Ti": [2.54, 2.6, 2.82, 2.87]}, "next_atom_beyond_those_A": 3.54, "Voronoi_volume_A3": 18.2}, "nearest_atom_to_that_site_now_A": 2.43, "over_the_lowest_form_eV": {"r²SCAN": 0.97}}, {"form": "J", "emptiest_Ti_site_before_it_was_emptied": {"height_A": -1.35, "neighbours_A": {"O": [2.34], "Si": [2.53, 2.56, 2.7, 2.73, 2.75, 2.78, 2.79, 2.87, 2.92]}, "next_atom_beyond_those_A": 3.06, "Voronoi_volume_A3": 14.7}, "nearest_atom_to_that_site_now_A": 2.1, "host_atoms_well_off_their_sites": 2, "over_the_lowest_form_eV": {"r²SCAN": 1.65}}, {"form": "K", "antisites": ["Si on Ti, 4.7 Å from the empty site", "Ti on Si, 2.9 Å from the empty site"], "element_of_the_empty_site": "Ti", "emptiest_Ti_site_before_it_was_emptied": {"height_A": -1.35, "neighbours_A": {"O": [2.34], "Si": [2.53, 2.56, 2.7, 2.73, 2.75, 2.78, 2.79, 2.87, 2.92]}, "next_atom_beyond_those_A": 3.06, "Voronoi_volume_A3": 14.7}, "nearest_atom_to_that_site_now_A": 2.32, "over_the_lowest_form_eV": {"r²SCAN": 1.99}}, {"form": "L", "antisites": ["Si on Ti, 4.7 Å from the empty site"], "atoms_between_sites": ["Si", "Ti"], "element_of_the_empty_site": "Ti", "emptiest_Ti_site_before_it_was_emptied": {"height_A": -1.35, "neighbours_A": {"O": [2.34], "Si": [2.53, 2.56, 2.7, 2.73, 2.75, 2.78, 2.79, 2.87, 2.92]}, "next_atom_beyond_those_A": 3.06, "Voronoi_volume_A3": 14.7}, "nearest_atom_to_that_site_now_A": 2.31, "host_atoms_well_off_their_sites": 1, "over_the_lowest_form_eV": {"r²SCAN": 2.03}}], "main_hops": [{"hop": 1, "between_forms": ["L", "K"], "atoms_that_move_A": [["Ti", 1.55], ["Si", 1.12]], "Ti_at_the_top": {"height_A": -0.52, "neighbours_A": {"O": [2.13]}, "next_atom_beyond_those_A": 2.57, "Voronoi_volume_A3": 18.5, "Bader_charge_e": 1.32, "moment_muB": 0.85}, "top": "A saddle that converged only to 0.17 eV/Å.", "top_over_its_two_ends_eV": {"r²SCAN": [0.24, 0.28]}, "top_over_the_lowest_form_eV": {"r²SCAN": 2.27}}, {"hop": 2, "between_forms": ["J", "L"], "atoms_that_move_A": [["Ti", 1.76], ["Si", 1.65], ["Si", 1.01], ["Si", 0.99]], "Ti_at_the_top": {"height_A": -0.92, "neighbours_A": {"O": [2.16], "Si": [2.45, 2.47, 2.55, 2.79], "Ti": [2.8, 2.85]}, "next_atom_beyond_those_A": 3.01, "Voronoi_volume_A3": 16.3, "moment_muB": 0.06}, "top": "A saddle that converged only to 0.22 eV/Å.", "top_over_its_two_ends_eV": {"r²SCAN": [0.67, 0.29]}, "top_over_the_lowest_form_eV": {"r²SCAN": 2.33}}, {"hop": 3, "between_forms": ["J", "A"], "atoms_that_move_A": [["Si", 2.5], ["Ti", 1.76], ["Si", 0.95], ["Si", 0.87]], "Si_at_the_top": {"height_A": -1.59, "neighbours_A": {"Si": [2.35, 2.36, 2.51], "Ti": [2.42, 2.5]}, "next_atom_beyond_those_A": 2.83, "Voronoi_volume_A3": 15.8}, "top_over_its_two_ends_eV": {"r²SCAN": [0.87, 2.53]}, "top_over_the_lowest_form_eV": {"r²SCAN": 2.53}}, {"hop": 4, "between_forms": ["I", "K"], "atoms_that_move_A": [["Ti", 2.85]], "Ti_at_the_top": {"height_A": -1.35, "neighbours_A": {"Si": [2.51, 2.61, 2.66, 2.7], "Ti": [2.64]}, "next_atom_beyond_those_A": 3.02, "Voronoi_volume_A3": 21.6, "Bader_charge_e": 1.17, "moment_muB": 0.42}, "top_over_its_two_ends_eV": {"r²SCAN": [1.75, 0.73]}, "top_over_the_lowest_form_eV": {"r²SCAN": 2.72}}], "lowest_route_along_[110]": {"highest_hop": 4, "migration_barrier_eV": {"r²SCAN": 2.72, "PBEsol": 2.53, "RPBE": 2.47}}, "lowest_route_along_the_normal_to_[110]": {"highest_hop": 4, "migration_barrier_eV": {"r²SCAN": 2.72, "PBEsol": 2.53, "RPBE": 2.47}}}], "result": {"in the perfect crystal": {"migration_barrier_eV": {"r²SCAN": 3.84, "PBEsol": 3.84, "RPBE": 3.57}}, "along [110]": {"migration_barrier_eV": {"r²SCAN": 2.72, "PBEsol": 2.53, "RPBE": 2.47}}, "along the normal to [110]": {"migration_barrier_eV": {"r²SCAN": 2.72, "PBEsol": 2.53, "RPBE": 2.47}}, "segregation_energy_eV_negative_if_bound": {"r²SCAN": -2.19, "PBEsol": -1.87, "RPBE": -2.1}, "easiest_top_over_the_lowest_state_in_the_perfect_crystal_eV": {"r²SCAN": 0.53, "PBEsol": 0.66, "RPBE": 0.37}, "easiest_direction_less_the_perfect_crystal_eV": {"r²SCAN": -1.13, "PBEsol": -1.32, "RPBE": -1.1}, "agreement": "The methods agree on the sign. In r²SCAN, PBEsol and RPBE the migration barrier is lower along the interface. They span 0.22 eV, or 17% of the largest.", "with_the_segregation_energy_counted": {"about": "That difference plus the segregation energy is the change in the activation energy of the flux that this defect carries, while it's dilute and in equilibrium with the perfect crystal. A strongly bound one soon fills its sites, and then gains less. Another defect may carry more.", "easiest_direction_less_the_perfect_crystal_eV": {"r²SCAN": -3.32, "PBEsol": -3.19, "RPBE": -3.2}, "agreement": "The methods agree on the sign. In r²SCAN, PBEsol and RPBE that flux has a lower activation energy along the interface. They span 0.13 eV, or 4% of the largest."}, "log10_rates": {"about": "The common logarithm of (kT/h) exp(−E/kT), per second, with that migration barrier as E. The prefactor is assumed, and entropies and correlation are left out, so it may be off by a few powers of ten. It's for a defect that is already there.", "at_100_C": {"easiest direction": {"r²SCAN": -23.8, "PBEsol": -21.3, "RPBE": -20.5, "spread": 3.3}, "perfect crystal": {"r²SCAN": -39.0, "PBEsol": -39.0, "RPBE": -35.3, "spread": 3.7}}, "at_400_C": {"easiest direction": {"r²SCAN": -7.2, "PBEsol": -5.8, "RPBE": -5.3, "spread": 1.9}, "perfect crystal": {"r²SCAN": -15.6, "PBEsol": -15.6, "RPBE": -13.6, "spread": 2.0}}}}, "structures": {"of": "the Ti vacancy, at the interface, relaxed in r²SCAN", "cell_A": [[7.1153, 4.1324, 0.0], [-7.1577, 4.1324, 0.0], [-1.769, 0.4366, 24.2586]], "interface_at_z_A": 12.13, "symbols": "Si Si Si Si Si Si Si Si Si O O O O O O Ti Ti Ti Si Si Si Si Si Si Si Si Si Si Si Si Si Si Si Si Si Si Si Si Si Si Si Si Si Si Si Si Si Si Si Si O O O O O O Si Si Si O O O O O O Si Si Si O O O O O O Si Si Si O O O O O O Si Si Si O O O O O O Ti Ti Ti Ti Ti Ti Ti Ti Ti Ti Ti Ti Ti Ti Ti", "lowest_form_A": [[-5.93, 4.08, 0.25], [-3.81, 5.6, 0.04], [-1.17, 4.09, 0.25], [0.94, 5.61, 0.06], [3.59, 4.08, 0.24], [-1.42, 1.47, 0.06], [-2.28, 0.86, 21.63], [-4.68, 4.95, 21.62], [0.07, 4.98, 21.63], [-2.79, 7.75, 22.32], [-5.15, 3.6, 22.32], [-0.38, 3.61, 22.32], [-4.78, 6.1, 22.79], [-0.05, 6.12, 22.8], [-2.4, 2.0, 22.81], [-0.74, 3.1, 24.09], [-3.14, 7.23, 24.09], [-5.5, 3.09, 24.1], [-4.92, 3.41, 2.28], [2.22, 2.09, 2.25], [-0.17, 3.41, 2.29], [-0.19, 6.22, 2.25], [4.59, 3.4, 2.28], [-2.55, 2.1, 2.25], [2.27, 6.21, 4.37], [-2.55, 3.44, 4.38], [-0.09, 2.09, 4.4], [2.22, 3.44, 4.38], [-2.49, 6.22, 4.4], [-0.2, 7.58, 4.37], [3.41, 5.49, 6.47], [-3.64, 4.22, 6.52], [1.06, 1.41, 6.56], [1.09, 4.14, 6.54], [-1.36, 5.52, 6.55], [5.86, 4.2, 6.52], [3.48, 4.16, 8.65], [-1.26, 1.42, 8.69], [-6.0, 4.16, 8.6], [-3.54, 5.48, 8.82], [-1.39, 4.23, 8.78], [1.08, 5.54, 8.57], [4.68, 3.71, 10.76], [-2.5, 1.94, 10.8], [-4.72, 3.45, 10.57], [2.28, 1.86, 10.83], [-1.59, 3.23, 12.5], [-0.16, 3.93, 10.83], [0.2, 6.31, 10.67], [3.4, 3.02, 12.52], [2.44, 4.36, 12.95], [-7.07, 4.67, 12.88], [-2.71, 4.3, 13.19], [-3.08, 6.73, 13.95], [-5.26, 2.64, 13.84], [-0.82, 2.71, 13.88], [-2.48, 5.32, 14.46], [2.36, 5.34, 14.3], [-0.11, 1.32, 14.29], [3.83, 5.45, 14.94], [-5.71, 5.5, 14.83], [-0.97, 5.48, 14.94], [-3.37, 4.75, 15.68], [1.42, 4.65, 15.43], [-0.91, 0.56, 15.47], [4.75, 4.9, 16.15], [-4.88, 5.0, 16.18], [-0.01, 4.91, 16.12], [4.21, 3.51, 16.75], [-5.44, 3.62, 16.74], [-0.55, 3.52, 16.71], [-4.91, 6.08, 17.36], [0.02, 5.93, 17.37], [-2.34, 1.82, 17.38], [3.29, 3.03, 17.99], [0.88, 7.14, 18.0], [-1.42, 2.99, 17.98], [2.4, 4.2, 18.62], [-7.2, 4.11, 18.67], [-2.35, 4.13, 18.61], [-2.9, 6.59, 19.14], [-5.19, 2.53, 19.13], [-0.41, 2.49, 19.14], [-2.3, 5.24, 19.8], [2.46, 5.3, 19.81], [-7.06, 5.25, 19.82], [-3.14, 1.34, 20.34], [-5.54, 5.42, 20.32], [-0.8, 5.45, 20.33], [-3.17, 4.8, 21.08], [1.58, 4.86, 21.08], [-7.92, 4.86, 21.11], [-0.15, 0.7, 2.2], [-2.55, 4.84, 2.2], [2.21, 4.83, 2.2], [-4.9, 4.84, 4.4], [-0.14, 4.83, 4.41], [4.62, 4.83, 4.38], [1.06, 6.92, 6.49], [-1.31, 2.79, 6.55], [3.45, 2.76, 6.55], [-3.61, 2.73, 8.54], [1.08, 2.8, 8.79], [-1.26, 6.95, 8.66], [2.29, 4.92, 10.76], [-0.02, 0.62, 10.8], [-5.18, 4.16, 12.78]], "top_of_the_easiest_route_A": [[-5.93, 4.08, 0.25], [-3.81, 5.6, 0.04], [-1.17, 4.09, 0.25], [0.94, 5.61, 0.06], [3.59, 4.08, 0.24], [-1.42, 1.47, 0.06], [-2.28, 0.86, 21.63], [-4.68, 4.95, 21.62], [0.07, 4.98, 21.63], [-2.79, 7.75, 22.32], [-5.15, 3.6, 22.32], [-0.38, 3.61, 22.32], [-4.78, 6.1, 22.79], [-0.05, 6.12, 22.8], [-2.4, 2.0, 22.81], [-0.74, 3.1, 24.09], [-3.14, 7.23, 24.09], [-5.5, 3.09, 24.1], [-4.92, 3.39, 2.27], [2.22, 2.07, 2.24], [-0.16, 3.38, 2.27], [-0.18, 6.21, 2.24], [4.6, 3.38, 2.27], [-2.54, 2.08, 2.24], [2.3, 6.18, 4.36], [-2.52, 3.41, 4.37], [-0.05, 2.06, 4.38], [2.25, 3.4, 4.36], [-2.46, 6.2, 4.39], [-0.17, 7.54, 4.35], [3.44, 5.48, 6.47], [-3.61, 4.14, 6.51], [1.08, 1.32, 6.52], [1.14, 4.14, 6.49], [-1.31, 5.46, 6.51], [5.9, 4.15, 6.49], [3.69, 4.18, 8.58], [-1.18, 1.39, 8.68], [-5.91, 4.08, 8.68], [-3.49, 5.42, 8.81], [-1.22, 4.06, 8.68], [0.88, 5.53, 8.53], [4.78, 3.68, 10.8], [-2.35, 2.01, 10.84], [-4.96, 3.06, 10.71], [2.39, 1.6, 10.87], [-1.66, 3.43, 12.53], [0.08, 3.16, 10.73], [2.11, 4.69, 10.33], [3.31, 3.07, 12.52], [2.34, 4.19, 13.21], [-7.04, 4.61, 12.92], [-2.94, 4.14, 13.46], [-3.0, 6.69, 13.84], [-5.38, 2.55, 13.86], [-0.79, 2.75, 13.8], [-2.57, 5.32, 14.56], [2.3, 5.29, 14.4], [-0.14, 1.35, 14.27], [3.77, 5.53, 15.02], [-5.75, 5.55, 14.88], [-1.03, 5.43, 14.98], [-3.43, 4.91, 15.84], [1.39, 4.7, 15.61], [-0.96, 0.63, 15.45], [4.71, 4.93, 16.18], [-4.97, 5.07, 16.26], [-0.08, 4.92, 16.2], [4.16, 3.53, 16.74], [-5.52, 3.66, 16.76], [-0.61, 3.52, 16.77], [-5.02, 6.14, 17.45], [-0.08, 5.97, 17.43], [-2.35, 1.78, 17.45], [3.26, 3.05, 18.01], [0.82, 7.16, 18.04], [-1.45, 2.99, 18.04], [2.4, 4.25, 18.64], [-7.24, 4.14, 18.7], [-2.4, 4.12, 18.66], [-2.92, 6.6, 19.14], [-5.22, 2.56, 19.15], [-0.44, 2.52, 19.2], [-2.32, 5.26, 19.81], [2.46, 5.34, 19.82], [-7.07, 5.28, 19.85], [-3.14, 1.37, 20.36], [-5.54, 5.42, 20.33], [-0.8, 5.46, 20.34], [-3.16, 4.82, 21.11], [1.58, 4.88, 21.09], [-7.92, 4.87, 21.14], [-0.15, 0.68, 2.19], [-2.55, 4.81, 2.2], [2.21, 4.81, 2.19], [-4.86, 4.8, 4.38], [-0.11, 4.8, 4.37], [4.66, 4.8, 4.37], [1.09, 6.88, 6.48], [-1.26, 2.74, 6.52], [3.48, 2.7, 6.56], [-3.58, 2.69, 8.61], [1.3, 2.69, 8.62], [-1.26, 6.94, 8.62], [0.02, 0.6, 10.85], [-1.2, 5.43, 10.78], [-5.14, 4.07, 12.88]]}, "run_times": ["search for forms and paths on the learned potential PET-MAD (107 atoms): 5,011 s on 16 vCPUs (Intel Xeon).", "r²SCAN relaxations of forms, paths and saddles in the DFT code, 51 runs (95 to 107 atoms): 121 to 12,785 s each on 8 vCPUs (AMD EPYC, AMD EPYC 9755, Intel Xeon, Intel Xeon 6975P-C).", "search for forms and paths on the learned potential PET-MAD, 15 runs (95 to 107 atoms): 4 to 2,763 s each on 8 vCPUs (AMD EPYC, Intel Xeon).", "r²SCAN single point, with a search for lower electronic states, in the DFT code, 20 runs (95 to 108 atoms): 430 to 737 s each on 8 vCPUs (AMD EPYC, AMD EPYC 9755, Intel Xeon).", "r²SCAN single point, with a search for lower electronic states, in the DFT code, in which at least one calculation stopped for want of memory, 5 runs (107 atoms): 514 to 907 s each on 8 vCPUs (AMD EPYC, AMD EPYC 9755).", "r²SCAN single point, with a search for lower electronic states, in the DFT code, 5 runs (107 atoms): 43 to 63 s each on one H100.", "PBEsol stresses of the perfect crystal, for its lattice, in the DFT code (6 atoms): 76 s on 16 vCPUs (AMD EPYC).", "PBEsol single point, with a search for lower electronic states, in the DFT code, 6 runs (95 to 108 atoms): 262 to 337 s each on 8 vCPUs (AMD EPYC, AMD EPYC 9755, Intel Xeon).", "RPBE stresses of the perfect crystal, for its lattice, in the DFT code (6 atoms): 59 s on 16 vCPUs (AMD EPYC).", "RPBE single point, with a search for lower electronic states, in the DFT code, 6 runs (95 to 108 atoms): 208 to 446 s each on 8 vCPUs (AMD EPYC, AMD EPYC 9755)."]}